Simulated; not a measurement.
{"formula": "Sr2Rh3Pt", "space_group": "R-3m", "property": "plasma frequency and Fermi velocity", "method": {"name": "r²SCAN", "program": "The DFT code and BoltzTraP2 26.3.1", "known_error": "In our tests on 28 metals, its plasma frequencies missed the measured ones by 13% in the median and were mostly too high, most of all in the magnets Fe and FeSn, at 1.7 and 2.6 times the measured."}, "notes": ["BoltzTraP2 interpolated the bands from 1313 irreducible k-points. The sums over the Fermi surface are at 300 K, without spin–orbit coupling. The plasma frequency is Drude's, unscreened. All electrons are taken to have one mean free path λ, which isn't calculated. Correlations that make electrons heavier are left out.", "These are the figures of the magnetic order that is given, and can change much with that order."], "caution": "The crystal's structure or ground state is in some doubt; see the notes after the results.", "values": {"plasma_frequency_eV": 4.42, "rms_fermi_velocity_1e5_m_per_s": 4.29, "resistivity_times_mean_free_path_1e-16_ohm_m2": 12.9, "lowest_plasma_frequency_eV": 4.32, "highest_plasma_frequency_eV": 4.46, "resistivity_times_mean_free_path_along_best_axis_1e-16_ohm_m2": 12.7, "resistivity_times_mean_free_path_along_worst_axis_1e-16_ohm_m2": 13.4, "spin_polarisation_of_current_percent": 7}, "structure": {"cell": {"a": 5.437, "c": 13.454}, "sites": [["Sr", "6c", 0, 0, 0.3755], ["Rh", "9d", 0.5, 0, 0.5], ["Pt", "3a", 0, 0, 0]], "relaxed_in": "r²SCAN", "starting_structure": "a guess, made by putting other elements into another crystal's structure, and relaxing or resizing it with learned potentials"}, "ground_state": {"method": "r²SCAN", "program": "dft", "energy_above_hull_meV_per_atom": 0, "magnetic_order": "ferromagnetic", "kind_of_order_is_decided_in_this_method": false}, "notes_on_the_results": {"notes": ["The plasma frequency is 4.46 eV in the ab plane and 4.32 along c, with a root mean square of 4.42.", "The resistivity times λ is 12.7 × 10⁻¹⁶ Ω m² in the ab plane and 13.4 along c, with a harmonic mean of 12.9.", "The mean plasma frequency is 3.23 eV for the majority spin and 3.01 eV for the minority spin, which add in squares. In these sums the two spins have 0.29 and 0.49 states per eV and atom, with root-mean-square velocities of 5.17 and 3.68 × 10⁵ m/s. With one relaxation time, the current's spin polarisation is 7%, in favour of the majority spin.", "The remaining notes are on the crystal's structure and ground state.", "The magnetic order is undecided, since the lowest states are too close to rank with confidence. DFT often gives a metal weak moments that the real one lacks, so this one's may not be real."]}, "run_times": {"this_property": ["r²SCAN single point with band energies, 8 runs (6 atoms, 1,024 k-points, spin-polarised): from 14 s (bands at 85 k-points) to 27 s (bands at 320 k-points) on 16 vCPUs (AMD EPYC), summing to 2.7 min.", "BoltzTraP2, band interpolation and Boltzmann transport, 4 runs (6 atoms, 18 bands): from 12 s (189 irreducible k-points) to 27 s (1,313 irreducible k-points) on 4 vCPUs (Intel Xeon), summing to 68 s.", "Together these used 47 vCPU-minutes."]}}